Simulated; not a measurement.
{"formula": "SrNi2B2", "space_group": "Cmcm", "property": "Bader charges", "method": {"name": "r²SCAN, with Bader's analysis of the density", "program": "our DFT code", "known_error": "In our tests on over 100 crystals, our DFT code's and VASP's mean charges of an element differed by 0.01 e in the median, and by about 0.3 e at most, in perchlorates, where our DFT code's match a calculation with all the electrons."}, "notes": ["A Bader charge is not an oxidation state: in a salt it's usually smaller, and in an alloy it also counts how the atoms share the space.", "Our own script averages the atoms' charges, and gives any maximum of the density on a bond between two like atoms of a non-metal or metalloid to those atoms.", "Electrons between the atoms, as in an electride, count as an atom's unless the density has a maximum there."], "values": {"mean_charges_e": {"Sr": 1.38, "Ni": -0.21, "B": -0.48}, "mean_basin_volumes_Å3": {"Sr": 20.6, "Ni": 14.7, "B": 12.6}}, "structure": {"cell": {"a": 6.135, "b": 4.742, "c": 10.313}, "sites": [["Sr", "4c", 0, 0.2082, 0.25], ["Ni", "8e", 0.204, 0, 0], ["B", "8f", 0, 0.3243, 0.5234]], "relaxed_in": "r²SCAN", "starting_structure": "a guess, made by putting other elements into another crystal's structure, and relaxing or resizing it with learned potentials"}, "ground_state": {"method": "r²SCAN", "program": "our DFT code", "energy_above_hull_meV_per_atom": 0, "magnetic_order": "none"}, "run_times": {"this_property": ["Our DFT code, r²SCAN single point with Bader charges (10 atoms, 576 k-points): 52 s on 4 vCPUs (AMD EPYC)."]}}